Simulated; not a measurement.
{"property": "nucleation of a metal on a surface: a small cluster", "metal": "Ti", "atoms": 2, "substrate": "Mo(110), with half a layer of O in threefold hollows (2×1)", "series": ["Ti clusters on Mo(110), with half a layer of O in threefold hollows (2×1), by the number of atoms", "Clusters of 2 atoms on Mo(110), with half a layer of O in threefold hollows (2×1), by the metal", "Clusters of 2 Ti atoms, by the substrate"], "slab": "The slab was cut from the bulk crystal, with 4 atomic layers. The lowest 2 are held at the bulk's places. Its cell has 72 atoms. The pattern of O is borrowed from W(110).", "method": "Plane-wave PAW DFT, with a dipole correction, a 3×3 k-mesh and 0.15 eV of Gaussian smearing, from which the energies are extrapolated to none. r²SCAN+rVV10 (cutoff 570 eV) chose the structures. RPBE (510 eV) and PBEsol (510 eV) relaxed those again wherever they give a value, with no wider search. All are on r²SCAN+rVV10's lattice. In the DFT code each final energy had a search for lower electronic states with collinear spins, which doesn't try every magnetic order. There is no spin–orbit, zero-point or thermal term, and no vibrations were calculated. The free atom is in each method's lowest state, which needn't be the real atom's.", "search": "The learned potentials PET-MAD-S v1.6.0 and PET-OMat-S v1.0.0 (with D3) and a third one relaxed 486 random, grown and altered starts, some of them as deep as the lone adatom, and any that split or came within 4.3 Å of its periodic image was dropped. r²SCAN+rVV10 at 450 eV on a 2×2 k-mesh shifted off Γ began to relax 11 of their low structures, and went on with 2, of which 1 had the full settings. A potential also chose some of the relaxations' steps, but every structure here ends on DFT's own forces (at most 0.06 eV/Å, or 0.08 in the other relaxed methods). The lone adatom was relaxed from a structure that another search had found.", "definitions": "On the learned potentials most of this metal's clusters break bonds of this surface, so flat and heaped ones aren't compared. The energies are of the lowest structure that was met by relaxing clusters onto the surface, and include any reaction, so the binding against free atoms is only a lower bound. A positive binding is a gain.", "known_errors": "This method missed our own marks against measurements. In r²SCAN+rVV10, dimers' binding on metals had a median error of 47% (0.09 eV; always guessing the measured median gives 34%), too strong in 6 of 14, with the right sign in 10 of 11 changes over 0.1 eV. Lone atoms' binding, nearly all on metals, had a median error of 26% (0.53 eV; always guessing the measured median gives 15%), too strong in 21 of 26, with the right sign in 48 of 62 changes over 0.1 eV. Whether the flat cluster of six is the lower gave the observed wetting in 50 of 59 pairs, and wrongly said 'wets' in 9 and 'does not wet' in 0, while guessing that metals alone are wetted gets 50. No nitride, silica or passivated face was among these. A search of twice the effort from another seed, on 5 random pairs of this sort, ended over 0.1 eV lower for 3 of 10 structures and as much higher for 1 (by at most 0.6 eV, or 4% of that one's binding against free atoms).", "doubts": ["Some of these results are doubtful; see the notes after them."], "energies_eV": {"binding per atom, against lone adatoms": {"r²SCAN+rVV10": 0.73, "RPBE": 0.82, "PBEsol": 0.68}, "energy per atom over the bulk metal": {"r²SCAN+rVV10": -1.02, "RPBE": -1.11, "PBEsol": -0.89}, "binding per atom, against free atoms": {"r²SCAN+rVV10": 5.89, "RPBE": 5.92, "PBEsol": 6.71}}, "agreement_on_the_sign": {"binding per atom, against lone adatoms": "all 3 methods agree"}, "structures_in_r²SCAN+rVV10": {"surface_cell_ang": [[10.89, 0.0], [-3.63, 10.27]], "lowest": {"shape": "a line", "distances_between_neighbours_ang": [2.86], "each_atom's_nearest_in_the_slab_ang": ["O 1.83, O 1.95", "O 1.83, O 1.87, O 2.00"], "heights_over_the_clean_slab's_highest_atom_but_H_ang": [1.0, 1.04], "slab_bonds_parted": {"Mo–O": 3}, "largest_move_of_a_slab_atom_but_H_ang": 3.91, "bader_charge_e": 3.21, "atoms'_Hirshfeld_moments_muB": [0.3, 0.0], "moment_of_the_cell_muB": 0.3, "work_function_eV": 4.31, "binding_within_the_cluster_lifted_off_and_frozen_eV": 1.24, "binding_of_that_frozen_cluster_to_the_slab_eV": 10.55, "distance_to_its_periodic_image_ang": 9.3, "atoms_from_its_middle_ang": ["Ti -0.74 -1.22 -0.02", "Ti 0.74 1.22 0.02"], "nearest_slab_atoms_ang": ["O -0.18 0.09 1.12", "O 2.28 0.54 -0.78", "O -2.35 -2.00 -0.78", "O 1.16 3.00 -0.79", "Mo 0.58 -0.31 -2.16", "Mo -2.09 -0.36 -2.19", "Mo -0.29 2.30 -2.24", "Mo -1.09 -3.01 -2.16", "Mo 2.56 2.15 -2.15"]}}, "lone_adatom": {"binding_against_the_free_atom_eV": {"r²SCAN+rVV10": 5.16, "RPBE": 5.1, "PBEsol": 6.03}, "in_r²SCAN+rVV10": {"each_atom's_nearest_in_the_slab_ang": ["O 1.80, O 1.89"], "heights_over_the_clean_slab's_highest_atom_but_H_ang": [0.82], "slab_bonds_parted": {"Mo–O": 1}, "largest_move_of_a_slab_atom_but_H_ang": 1.29, "bader_charge_e": 1.43, "atoms'_Hirshfeld_moments_muB": [0.0], "moment_of_the_cell_muB": 0.0, "work_function_eV": 4.27}}, "free_atom's_unpaired_electrons": {"r²SCAN+rVV10": 4.0, "RPBE": 3.7, "PBEsol": 4.0}, "bulk_metal_cohesive_energy_eV": {"r²SCAN+rVV10": 4.88, "RPBE": 4.81, "PBEsol": 5.82}, "clean_slab_in_r²SCAN+rVV10": {"work_function_eV": 5.16}, "notes_on_the_results": {"doubts": ["On the learned potentials, bonds of the slab parted under 97% of the clusters of four that were let down on it. Such structures are many, so a lower one may well have been missed, for the lone adatom too."]}, "run_times": ["relaxations with a learned potential, and not DFT, 3 runs (73 to 74 atoms): 7 to 9 s each on one shared H100.", "search for a cluster's structures on the learned potential PET-MAD-S v1.6.0, 2 runs (73 to 74 atoms): 166 to 474 s each on 8 vCPUs (AMD EPYC, Intel Xeon).", "search for a cluster's structures on the learned potential PET-OMat-S v1.0.0, 2 runs (73 to 74 atoms): 374 to 1,048 s each on 8 vCPUs (AMD EPYC, Intel Xeon).", "r²SCAN+rVV10 points of a first look at a cluster, in the DFT code, 9 runs (73 to 74 atoms): 13 to 28 s each on one H100.", "r²SCAN+rVV10 points of a first look at a cluster (first steps chosen on PET-MAD-S v1.6.0, corrected to them), in the DFT code, 7 runs (73 to 74 atoms): 22 to 33 s each on one H100.", "r²SCAN+rVV10 points of a first look at a cluster (first steps chosen on PET-OMat-S v1.0.0, corrected to them), in the DFT code, 3 runs (73 to 74 atoms): 21 to 26 s each on one H100.", "r²SCAN+rVV10 points that relax a cluster, with the search for lower states (first steps chosen on PET-MAD-S v1.6.0, corrected to them), in the DFT code, 3 runs (73 to 74 atoms): 56 to 65 s each on one H100.", "search for a cluster's structures at the lone adatom's depth, on the learned potential PET-MAD-S v1.6.0 (74 atoms): 93 s on 16 vCPUs (AMD EPYC).", "search for a cluster's structures at the lone adatom's depth, on the learned potential PET-OMat-S v1.0.0 (74 atoms): 91 s on 16 vCPUs (Intel Xeon).", "RPBE points that relax a cluster, with the search for lower states (first steps chosen on PET-MAD-S v1.6.0, corrected to them), in the DFT code, 2 runs (73 to 74 atoms): 44 to 61 s each on one H100.", "PBEsol points that relax a cluster, with the search for lower states (first steps chosen on PET-MAD-S v1.6.0, corrected to them), in the DFT code, 2 runs (73 to 74 atoms): 31 to 36 s each on one H100.", "r²SCAN+rVV10 single points of a cluster lifted off its slab, with the search for lower states, in the DFT code (2 atoms): 16 s on one H100.", "r²SCAN+rVV10 relaxation of a clean slab (72 atoms): 692 s on 16 vCPUs (AMD EPYC).", "test of whether clusters break a slab's bonds, on the learned potential PET-MAD-S v1.6.0 (76 atoms): 185 s on 4 vCPUs (Intel Xeon).", "test of whether clusters break a slab's bonds, on the learned potential PET-OMat-S v1.0.0 (76 atoms): 223 s on 4 vCPUs (Intel Xeon).", "drawing of a cluster's random starts, 5 runs (73 to 75 atoms): 3 to 4 s each on 4 vCPUs (AMD EPYC).", "r²SCAN+rVV10 points that relax a cluster (first steps chosen on PET-MAD-S v1.6.0, corrected to them), in the DFT code (73 atoms): 16 s on one H100.", "RPBE relaxation of a clean slab, 2 runs (72 atoms): 84 to 401 s each on 16 vCPUs (AMD EPYC).", "PBEsol relaxation of a clean slab, 2 runs (72 atoms): 57 to 295 s each on 16 vCPUs (AMD EPYC).", "r²SCAN+rVV10 points that relax a cluster, with the search for lower states, in the DFT code (73 atoms): 60 s on one H100.", "RPBE points that relax a cluster, with the search for lower states, in the DFT code (73 atoms): 43 s on one H100.", "PBEsol points that relax a cluster, with the search for lower states, in the DFT code (73 atoms): 28 s on one H100.", "r²SCAN+rVV10 single point of a clean slab, with the search for lower states, in the DFT code (72 atoms): 1,004 s on 16 vCPUs (Intel Xeon).", "r²SCAN+rVV10 states of a free atom in the DFT code (1 atoms): 54 s on 8 vCPUs (AMD EPYC).", "r²SCAN+rVV10 relaxation of a bulk metal in the DFT code (2 atoms): 18 s on 8 vCPUs (AMD EPYC).", "RPBE single point of a clean slab, with the search for lower states, in the DFT code (72 atoms): 368 s on 16 vCPUs (AMD EPYC).", "RPBE states of a free atom in the DFT code (1 atoms): 61 s on 8 vCPUs (AMD EPYC).", "RPBE relaxation of a bulk metal in the DFT code (2 atoms): 9 s on 8 vCPUs (AMD EPYC).", "PBEsol single point of a clean slab, with the search for lower states, in the DFT code (72 atoms): 280 s on 16 vCPUs (AMD EPYC).", "PBEsol states of a free atom in the DFT code (1 atoms): 69 s on 8 vCPUs (AMD EPYC).", "PBEsol relaxation of a bulk metal in the DFT code (2 atoms): 9 s on 8 vCPUs (AMD EPYC)."]}